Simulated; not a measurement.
{"material": "I4₁/amd BaCu₂O₂(001) on F-43m ZnSe(100)", "family": "junctions of semiconductors and insulators", "design": {"substrate": "ZnSe", "film": "BaCu2O2", "fit": 1}, "method": "One abrupt interface between two stoichiometric slabs in vacuum, at 0 K, with the film strained to the substrate. Indices are on the axes of each space group's standard setting. Each crystal was relaxed beforehand in r²SCAN+rVV10 in VASP. The learned potential PET-MAD ranked its faces and endings, and with D3 chose the arrangement, and but for magnetic metals and some other magnets set the film's thinning and inner displacements and each slab's far face, which DFT holds as they are. r²SCAN+rVV10 in our DFT code (PAW, 480 eV, dipole correction) relaxed up to 6 Å on each side of the interface, and the same atoms of each slab alone, for up to three pairs of endings. The values are those of the pair with the highest work of separation less the cost of its two cuts, which is the potential's less what the bare slabs gain in DFT. Band edges are those of the unstrained bulk crystals in HSE06, plus any spin–orbit shift from r²SCAN in VASP, lined up by the atoms' potentials in each slab's middle, and followed to the interface along any field there.", "check_against_measurements": {"summary": "The valence offsets were compared with published measurements on 103 pairs, whatever face was measured, and the conduction offsets on 40, many of them derived from measured gaps. They were 0.91 and 0.93 eV off (root mean square). Half of the valence offsets were within 0.38 eV, but 19 missed by over 1 eV, and the worst by 3.9 eV. Sorted afterwards, those with a face that is said to be made neutral by a partly filled plane, or with a warning of a field, did no better than predicting no change, and those with a gap of over 6 eV were about 1.2 eV off. The work and the dipole are unchecked. About a fifth of the library was added after this comparison: most of its magnets, ordered alloys and semimetals, every crystal of over 24 atoms, and those with Pr, Nd or a noble gas.", "properties": {"valence offset": {"bar": "missed, with a mean error in a change of 0.92 eV, against a bar of 0.35 and 1.76 for predicting no change", "least_change_taken_as_resolved": "0.95 eV"}, "conduction offset": {"bar": "missed, with a mean error in a change of 0.70 eV, against a bar of 0.35 and 1.42 for predicting no change", "least_change_taken_as_resolved": "0.95 eV"}}}, "known_limit": "Our DFT code often warns that a k-mesh, which is shifted off Γ, lacks the crystal's symmetry. For 107 bulk crystals with that warning, the HSE06 gaps were within 0.1 eV of VASP's. Its effect on the slabs is untested.", "warnings": ["Nothing tests how far the two crystals would react in time, or whether this interface could be grown. Other faces, endings or oxygen contents can give very different values."], "caution": "Some of these results are doubtful; see the notes after them.", "substrate": {"formula": "ZnSe", "space_group": "F-43m", "lattice_lengths_A": [5.645, 5.645, 5.645], "face": "(100)", "cells_in_the_ending": 2, "outer_planes_before_relaxing": "Zn, Se₂ at 1.4 Å, Zn₂ at 2.8 Å", "on_the_relaxed_bare_face": "each element's outermost atom lies at a depth of 0.0 Å for Zn and 0.1 Å for Se", "hse06_gap_eV": 2.34, "r2scan_rvv10_gap_without_spin_orbit_coupling_eV": 1.87, "spin_orbit_coupling_included": true, "bare_ionisation_energy_eV": 5.85, "bare_electron_affinity_eV": 3.51}, "film": {"formula": "BaCu2O2", "space_group": "I4_1/amd", "lattice_lengths_A": [5.693, 5.693, 10.027], "face": "(001)", "cells_in_the_ending": 1, "outer_planes_before_relaxing": "Cu, BaO₂ at 1.3 Å, Cu₂ at 2.5 Å (the cut goes through a plane of Cu₂, and leaves it partly filled, with Cu)", "on_the_relaxed_bare_face": "each element's outermost atom lies at a depth of 0.0 Å for Ba, 0.0 Å for O and 0.0 Å for Cu", "note": "The lattice lengths are the unstrained crystal's, and the bare levels the strained film's.", "hse06_gap_eV": 2.58, "r2scan_rvv10_gap_without_spin_orbit_coupling_eV": 1.58, "spin_orbit_coupling_included": true, "bare_ionisation_energy_eV": 4.13, "bare_electron_affinity_eV": 1.54}, "fit": "1 cell of BaCu₂O₂(001) on 2 of ZnSe(100), with [010] along [001], in 31.9 Å² and 68 atoms; the film is strained by −0.8% and −0.8% in the plane and +0.9% along its normal", "values": {"valence_offset_eV": -0.31, "conduction_offset_eV": -0.07, "work_of_separation_J_per_m2": 1.28, "shortest_distance_across_A": 1.91, "interface_dipole_eV": -2.04, "alignment": "between types I and II, as the two conduction edges are nearly level"}, "standard_errors": {}, "definitions": {"valence_offset_eV": "The film's valence edge less the substrate's.", "conduction_offset_eV": "The film's conduction edge less the substrate's.", "work_of_separation_J_per_m2": "The energy to part the interface into two relaxed slabs, with the film still strained.", "shortest_distance_across_A": "The shortest distance between an atom of the substrate and one of the film.", "interface_dipole_eV": "How far joining raises the film's levels against the substrate's, from where a common vacuum level puts them."}, "search": ["the learned potential PET-MAD, with D3's dispersion, relaxed 32 placings of 2 pairs of endings, and has a work of separation of 1.29 J/m² for this one", "ZnSe(100) is made neutral by a partly filled outer plane, and ends, before relaxing and in 2 cells of its face, in Zn, Se₂ at 1.4 Å, Zn₂ at 2.8 Å", "BaCu₂O₂ ends, before relaxing and in one cell of its face, in Cu, BaO₂ at 1.3 Å, Cu₂ at 2.5 Å (the cut goes through a plane of Cu₂, and leaves it partly filled, with Cu)"], "other_endings": ["in the same DFT with ZnSe ending in Se, Zn₂ at 1.4 Å, Se₂ at 2.8 Å, which ranks 0.76 J/m² behind: valence offset +1.64 eV, conduction offset +1.89 eV, dipole −1.47 eV and work of separation 0.81 J/m², with a bare ionisation energy of 7.24 eV for ZnSe and Cu–Se nearest across (its joined cell's furthest atom, of Cu, moved 0.82 Å; less sure, for charge in r²SCAN's own bands and a rearranged bare slab)"], "bonding": "shortest distance across 1.91 Å (O–Zn, the film's atom first); contacts within 1.17 times their covalent radii and 0.7 Å of both atoms' shortest: O–Zn 3.1 per nm² at 1.91 Å, Cu–Se 3.1 per nm² at 2.37 Å, Ba–Se 3.1 per nm² at 3.10 Å", "structure": {"cell_A": [[3.991, 3.991, 0.0], [-3.991, 3.991, 0.0], [0.0, 0.0, 51.2]], "symbols": "Zn Se Se Zn Zn Se Se Zn Zn Se Se Zn Zn Se Se Zn Zn Se Se Zn Zn Se Se Zn Zn Se Se Zn Cu O Ba O Cu Cu O Ba O Cu Cu O Ba O Cu Cu O Ba O Cu Cu O Ba O Cu Cu O Ba O Cu Cu O Ba O Cu Cu O Ba O Cu", "substrate_atoms": 28, "positions_from_the_learned_potential_A": [[1.99, 2.0, 6.7], [-0.25, 2.0, 6.82], [0.24, 5.99, 6.82], [3.99, 3.99, 8.28], [-0.0, 3.99, 8.28], [1.99, 3.98, 9.71], [-2.0, 4.0, 9.71], [2.0, 2.0, 11.12], [2.0, 5.99, 11.12], [-0.0, 2.0, 12.54], [-0.0, 5.99, 12.54], [0.0, 0.0, 13.95], [0.0, 3.99, 13.95], [2.0, 3.99, 15.36], [-2.0, 3.99, 15.36], [2.0, 2.0, 16.77], [-2.0, 2.0, 16.77], [0.0, 2.0, 18.18], [0.0, 5.99, 18.18], [3.97, 3.98, 19.58], [0.01, 4.0, 19.59], [2.0, 4.0, 21.02], [-2.0, 3.98, 20.98], [-1.95, 5.95, 22.37], [-1.88, 2.03, 22.41], [0.03, 1.93, 23.99], [0.04, 6.04, 23.67], [0.42, 4.07, 24.99], [0.79, 4.06, 44.42], [-0.49, 2.78, 44.45], [-2.55, 4.71, 44.5], [-0.47, 6.79, 44.07], [0.48, 5.85, 42.85], [2.57, 3.75, 42.86], [1.57, 4.84, 41.78], [-0.49, 2.78, 41.83], [-2.49, 4.77, 41.76], [-3.51, 3.75, 40.6], [-1.48, 5.78, 40.59], [-0.5, 6.76, 39.37], [1.5, 4.77, 39.27], [-0.49, 2.77, 39.17], [0.5, 1.77, 38.01], [-1.49, 3.77, 38.01], [-2.49, 4.77, 36.84], [-0.5, 6.76, 36.74], [1.5, 4.76, 36.65], [0.5, 3.77, 35.48], [-1.49, 1.77, 35.48], [-0.5, 2.77, 34.31], [-2.49, 4.77, 34.21], [-0.49, 6.76, 34.11], [0.5, 5.76, 32.95], [2.5, 3.77, 32.95], [1.5, 4.77, 31.78], [-0.5, 2.77, 31.68], [-2.49, 4.76, 31.59], [-3.49, 3.77, 30.42], [-1.49, 5.76, 30.42], [-0.49, 6.75, 29.26], [1.49, 4.78, 29.13], [-0.44, 2.71, 29.11], [0.59, 1.7, 27.99], [-1.42, 3.7, 27.93], [-2.35, 4.77, 26.84], [-0.52, 6.91, 26.58], [1.4, 4.71, 26.51], [-1.2, 1.97, 26.01]], "relaxed_positions_A": [[1.99, 2.0, 6.7], [-0.25, 2.0, 6.82], [0.24, 5.99, 6.82], [3.99, 3.99, 8.28], [-0.0, 3.99, 8.28], [1.99, 3.98, 9.71], [-2.0, 4.0, 9.71], [2.0, 2.0, 11.12], [2.0, 5.99, 11.12], [0.0, 2.0, 12.54], [0.0, 5.99, 12.54], [0.0, 0.0, 13.95], [0.0, 3.99, 13.95], [2.0, 3.99, 15.36], [-2.0, 3.99, 15.36], [2.0, 2.0, 16.77], [-2.0, 2.0, 16.77], [0.0, 2.0, 18.18], [0.0, 5.99, 18.18], [3.97, 3.98, 19.59], [0.01, 4.0, 19.6], [2.0, 4.0, 21.02], [-2.0, 3.99, 20.97], [-1.96, 5.96, 22.39], [-1.89, 2.04, 22.42], [0.02, 1.91, 23.99], [0.04, 6.02, 23.67], [0.41, 4.05, 25.01], [0.79, 4.06, 44.42], [-0.49, 2.78, 44.45], [-2.55, 4.71, 44.5], [-0.47, 6.79, 44.07], [0.48, 5.84, 42.85], [2.57, 3.75, 42.85], [1.57, 4.84, 41.78], [-0.49, 2.78, 41.83], [-2.49, 4.77, 41.76], [-3.51, 3.75, 40.6], [-1.48, 5.78, 40.58], [-0.5, 6.76, 39.37], [1.5, 4.77, 39.27], [-0.49, 2.77, 39.17], [0.5, 1.77, 38.01], [-1.49, 3.77, 38.01], [-2.49, 4.77, 36.84], [-0.5, 6.76, 36.74], [1.5, 4.76, 36.64], [0.5, 3.77, 35.48], [-1.49, 1.77, 35.48], [-0.5, 2.77, 34.31], [-2.49, 4.77, 34.21], [-0.49, 6.76, 34.11], [0.5, 5.76, 32.95], [2.5, 3.77, 32.95], [1.5, 4.77, 31.78], [-0.5, 2.77, 31.68], [-2.49, 4.76, 31.58], [-3.49, 3.77, 30.42], [-1.49, 5.77, 30.43], [-0.5, 6.76, 29.26], [1.48, 4.79, 29.14], [-0.45, 2.72, 29.09], [0.58, 1.71, 27.98], [-1.41, 3.7, 27.9], [-2.36, 4.78, 26.84], [-0.51, 6.9, 26.6], [1.44, 4.7, 26.49], [-1.17, 1.99, 26.04]], "largest_force_eV_per_A": 0.075}, "notes_on_the_results": {"warnings": ["ZnSe's bare levels, and so the dipole, are those of its partly filled plane, and may be far from a real surface's. So may the line-up, where the crystals hardly bond.", "BaCu₂O₂'s bare levels, and so the dipole, are those of its partly filled plane, and may be far from a real surface's. So may the line-up, where the crystals hardly bond.", "Alone, the slab of ZnSe has rearranged, moving an atom of Zn by 1.2 Å. Its bare levels are that slab's, and the work is measured against it.", "Alone, the slab of BaCu₂O₂ has rearranged, moving an atom of Cu by 1.2 Å, much as in the joined cell. Its bare levels are that slab's, and the work is measured against it."]}, "run_times": ["structure search with the learned potential PET-MAD and D3 (68 atoms): 128 s on 16 vCPUs (AMD EPYC).", "r²SCAN+rVV10 potentials and edges of a bulk crystal in our DFT code, 2 runs (2 to 10 atoms): 5 to 6 s each on 16 vCPUs (AMD EPYC, Intel Xeon).", "HSE06 band edges of a bulk crystal in our DFT code, 2 runs (2 to 10 atoms): 6 to 7 s each on 16 vCPUs (AMD EPYC).", "r²SCAN+rVV10 relaxation of a slab in our DFT code, 5 runs (28 to 68 atoms): 17 to 272 s each on 16 vCPUs (AMD EPYC, Intel Xeon).", "r²SCAN+rVV10 single point of a slab in our DFT code, 5 runs (28 to 68 atoms): 10 to 65 s each on 16 vCPUs (AMD EPYC, Intel Xeon)."]}